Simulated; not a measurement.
{"reaction": "Ta(CH3)3Cl2 + In(CH3)3 → Ta(CH3)4Cl + In(CH3)2Cl", "what": "Exchange of ligands in the gas: Cl on Ta changes places with CH3 on the In of In(CH3)3.", "about": "One reaction of two uncharged molecules in the gas. The first is a precursor for atomic layer or chemical vapour deposition, a fragment of one or the product of its earlier exchanges, and the other a co-reactant, etchant, by-product or radical that it may meet. Such reactions run where doses overlap, and are only analogues of those on a surface. The reaction was listed by rule, so the same pair may react faster in another way, and its molecules may never have been made. Each is taken as a monomer, though some, such as BH3 and many of Al's, dimerise. Formulas show which atoms are joined, and no multiple bonds.", "method": {"program": "PySCF 2.15.1, in Gaussian basis sets with density fitting. Elements beyond Kr have scalar-relativistic core potentials, and lighter ones no relativity.", "search": "The learned potential OrbMol-v2 searched each molecule's shapes, conformers and spins. It sought the path from random guesses with the bonds half made, and by drawing the free molecules together, and followed each saddle down on both sides. Isomers of one complex are taken to interconvert freely.", "structures": "The lowest few forms of each molecule and the lowest path's saddles were relaxed in ωB97X-D3(BJ), in def2-TZVP with def2-SVP on C and H. So were that path's intermediates, and the reactants' complex and the deepest one where the potential binds them by over 34 kJ/mol, in one whole spin. That functional also gave the harmonic vibrations (by finite differences), the dipoles, the Mayer bond orders and the Hirshfeld charges, whose free atoms are spherical, spin-restricted Hartree–Fock ones.", "energies": "Single points on those structures in def2-TZVPD, with no counterpoise correction. ωB97M-V is the main method, and each molecule has the spin that is lowest in it. Open shells are unrestricted, and so is a singlet saddle, pair's complex or molecule with a partly filled d shell, where ωB97X-D3(BJ) finds that lower. Those states were tested for stability only in that functional, from which the others start. The d⁰ molecules of Cr, Ru and Os were tested too, unless a doubt says otherwise, but are taken as open shells only where all four functionals prefer that by 8 kJ/mol or more, since exact exchange favours it. Other singlet molecules are restricted and untested. r²SCAN has no exact exchange, and usually puts barriers too low. Spin–orbit coupling is left out, but for the levels of free O, OH and halogen atoms, which are from separate first-order PBE0 runs in our DFT code.", "CCSD(T)": "On restricted Hartree–Fock orbitals with a frozen core, in def2-TZVPP, plus MP2's change on going to def2-QZVPP. It isn't extrapolated to a complete basis. Transition metals' outer s and p shells, and the d shells of Ga to Br and In to I, are correlated in these valence bases with no counterpoise correction, which overbinds their saddles and complexes (by up to 26 kJ/mol, or 39%, in a few tests in MP2).", "thermal_terms": "Ideal gases at 1 bar, of rigid rotors with unscaled harmonic vibrations, each in one conformer. The entropy of modes under about 100 cm⁻¹ is damped by Grimme's formula. All the methods share these terms.", "rates": "Transition-state theory from the free reactants over each saddle, with Eckart's tunnelling. That is in series with their meeting, as hard spheres 5 Å across, and with the products' parting, by detailed balance with such a meeting (or for a single product, with its falling apart at kT/h). They're forward rates, in the limit of high pressure, with any complex in a steady state. An error of 10 kJ/mol changes one eightfold at 300 °C. The shared entropies' error can be tenfold too, and isn't in the spread."}, "known_errors": ["Against measurements on small molecules, ωB97M-V missed three of our five marks. Its reaction enthalpies are off by 7 kJ/mol on average (8%) in 27 cases with no transition metal, which passed, and by 20 (24%) in 14 with one, which missed. Its 16 rates of abstraction are off threefold on average, which passed. Its 12 other rates are off twentyfold, and their changes between like cases by 106%, which missed. The worst are its only two of transition metals: Ti(NMe2)4 with NH3 is ten million times too slow, for no known reason, and Fe(CO)4 with H2, which changes spin, 20,000 times too fast. Its 20 activation energies are off by 7 kJ/mol (42%), which missed. In that order CCSD(T), which lacks that Ti case, is off by 6%, 16%, elevenfold, eightfold and 21%. Four more cases have no calculated rate. Nearly all the rates are of silanes and germanes, and none is of Mo, W, Ru, Rh or Ir, nor of an exchange between centres, a silylation, an addition to an oxo or a transfer of O.", "In 47 random cases with a rate, most of them small, a separate search from other random starts gave one over ten times higher in 1 (2%), by 300,000 times, and over ten times lower in 2.", "DFT refines only the potential's lowest saddle for a stage, unless that fails. "], "molecules": {"Ta(CH3)3Cl2": {"spin": "singlet", "reacting_bonds": ["Ta–Cl 2.33 Å, order 1.11"], "charges_e": ["Ta +0.68"], "dipole_D": 0.05, "symmetry_number": 6}, "In(CH3)3": {"spin": "singlet", "reacting_bonds": ["In–C 2.15 Å, order 1.03"], "charges_e": ["In +0.60"], "dipole_D": 0.01, "symmetry_number": 6}, "Ta(CH3)4Cl": {"spin": "singlet", "reacting_bonds": ["Ta–C 2.15 Å, order 1.10"], "charges_e": ["Ta +0.72"], "dipole_D": 1.92, "symmetry_number": 1}, "In(CH3)2Cl": {"spin": "singlet", "reacting_bonds": ["In–Cl 2.36 Å, order 0.92"], "charges_e": ["In +0.62"], "dipole_D": 3.84, "symmetry_number": 2}}, "reaction_enthalpy_at_298_K_kJ_mol": {"ωB97M-V": 31.0, "PW6B95-D3(BJ)": 34.8, "PBE0-D3(BJ)": 34.0, "r²SCAN-D4": 33.3, "CCSD(T)": 37.0, "range": "6.0 kJ/mol, 18% of their mean size", "signs": "agree"}, "of_which_zero_point_kJ_mol": -0.2, "reaction_entropy_at_298_K_J_mol_K": 8.2, "ωB97M-V_reaction_free_energy_at_1_bar_kJ_mol": {"100 °C": 27.6, "200 °C": 26.2, "300 °C": 24.6, "400 °C": 23.0}, "paths": [{"whole_spin": "singlet", "tries": 128, "path": "The lowest that one search found. A lower one may exist.", "another_search": "Those tries were in two searches, of which the other gave a path that DFT didn't confirm whole.", "stages": [{"no_barrier": "On the potential the free reactants can fall together into an intermediate with both the old and the new bonds with no barrier. ωB97X-D3(BJ) single points at 17 places on that approach, from +28 to -35 kJ/mol over those molecules in their lowest spins, show none over 4 kJ/mol, though one between two of them wouldn't show, and that functional and basis tend to bind more than ωB97M-V does."}, {"no_barrier": "On the potential the free products can fall together into an intermediate with both the old and the new bonds with no barrier. ωB97X-D3(BJ) single points at 19 places on that approach, from +4 to -61 kJ/mol over those molecules in their lowest spins, show none over 4 kJ/mol, though one between two of them wouldn't show, and that functional and basis tend to bind more than ωB97M-V does."}], "lowest_complexes_found": [{"what": "the products' complex", "enthalpy_over_the_free_reactants_at_298_K_kJ_mol": {"ωB97M-V": -53.3, "PW6B95-D3(BJ)": -48.5, "PBE0-D3(BJ)": -44.4, "r²SCAN-D4": -43.7, "range": "9.6 kJ/mol, 20% of their mean size", "signs": "agree"}, "entropy_at_298_K_J_mol_K": -204.9, "parting": ["Ta–Cl 2.59 Å, order 0.53", "In–C 3.90 Å, order 0.00"], "forming": ["Ta–C 2.17 Å, order 1.13", "In–Cl 2.54 Å, order 0.47"], "other_bonds_between_the_two": ["Cl–In 2.54 Å, order 0.47"], "charge_on_the_first_reactants_atoms_e": -0.07}, {"what": "the reactants' complex", "enthalpy_over_the_free_reactants_at_298_K_kJ_mol": {"ωB97M-V": -10.0, "PW6B95-D3(BJ)": -10.8, "PBE0-D3(BJ)": -2.0, "r²SCAN-D4": -1.9, "range": "8.9 kJ/mol, of values near zero", "signs": "too near zero to tell"}, "entropy_at_298_K_J_mol_K": -202.0, "parting": ["Ta–Cl 2.42 Å, order 0.82", "In–C 2.22 Å, order 0.74"], "forming": ["Ta–C 2.79 Å, order 0.34", "In–Cl 2.64 Å, order 0.29"], "charge_on_the_first_reactants_atoms_e": 0.04}, {"what": "an intermediate with both the old and the new bonds", "enthalpy_over_the_free_reactants_at_298_K_kJ_mol": {"ωB97M-V": 1.4, "PW6B95-D3(BJ)": 1.7, "PBE0-D3(BJ)": 9.2, "r²SCAN-D4": 10.3, "range": "8.9 kJ/mol, of values near zero", "signs": "too near zero to tell"}, "entropy_at_298_K_J_mol_K": -218.9, "parting": ["Ta–Cl 2.56 Å, order 0.64", "In–C 2.34 Å, order 0.47"], "forming": ["Ta–C 2.43 Å, order 0.62", "In–Cl 2.54 Å, order 0.41"], "charge_on_the_first_reactants_atoms_e": -0.11}]}], "rates": {"no_saddle": "The methods enter only by the reaction's free energy, so their agreement says nothing of the rate's error.", "°C": [100, 200, 300, 400], "log10_rate_constant_cm3_per_molecule_and_s": {"ωB97M-V": [-13.5, -12.5, -11.8, -11.3], "PW6B95-D3(BJ)": [-14.1, -12.9, -12.2, -11.6], "PBE0-D3(BJ)": [-14.0, -12.8, -12.1, -11.6], "r²SCAN-D4": [-13.9, -12.8, -12.0, -11.5], "CCSD(T)": [-14.4, -13.2, -12.4, -11.8], "range": [0.9, 0.7, 0.6, 0.5]}, "ωB97M-V_log10_chance_per_collision": [-3.9, -2.9, -2.3, -1.8], "ωB97M-V_limited_at_300_°C_by": "the products' parting, so this is only a ceiling, and the need to line up can make the real rate far lower"}, "run_times": ["search over shapes, conformers and spins, with the learned potential OrbMol-v2, 4 runs (10 to 18 atoms): 17 to 51 s each on 4 vCPUs (AMD EPYC).", "ωB97X-D3(BJ) relaxations and vibrations, and single points in four functionals, in PySCF, 2 runs (15 to 18 atoms): 556 to 584 s each on 8 vCPUs (AMD EPYC).", "ωB97X-D3(BJ) relaxations and vibrations, and single points in four functionals, in PySCF, 2 runs (10 to 13 atoms): 224 to 356 s each on 4 vCPUs (AMD EPYC).", "search for a reaction's path, with the learned potential OrbMol-v2, 2 runs (28 atoms): 1,086 to 1,229 s each on 16 vCPUs (AMD EPYC).", "ωB97X-D3(BJ) saddle search and vibrations, and single points in four functionals, in PySCF (28 atoms): 41,745 s on 16 vCPUs (Intel Xeon).", "ωB97X-D3(BJ) single points along a path, in PySCF, 3 runs (28 atoms): 451 to 979 s each on 16 vCPUs (AMD EPYC).", "ωB97X-D3(BJ) relaxation of a complex, its vibrations, and single points in four functionals, in PySCF, 6 runs (28 atoms): 3,583 to 7,071 s each on 16 vCPUs (AMD EPYC, Intel Xeon).", "CCSD(T) in a triple-zeta basis, and MP2 in that and a quadruple-zeta one, in PySCF, 2 runs (15 to 18 atoms): 2,166 to 2,307 s each on 16 vCPUs (AMD EPYC).", "CCSD(T) in a triple-zeta basis, and MP2 in that and a quadruple-zeta one, in PySCF, 2 runs (10 to 13 atoms): 387 to 517 s each on 8 vCPUs (AMD EPYC)."]}